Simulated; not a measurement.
{"material": "Pmn2₁ Cu₂MgSiS₄(110) on R-3m KBiS₂(10-11)", "family": "junctions of semiconductors and insulators", "design": {"substrate": "KBiS2", "film": "Cu2MgSiS4", "fit": 1}, "method": "One abrupt interface between two stoichiometric slabs in vacuum, at 0 K, with the film strained to the substrate. Indices are on the axes of each space group's standard setting. Each crystal was relaxed beforehand in r²SCAN+rVV10 in VASP. The learned potential PET-MAD ranked its faces and endings, and with D3 chose the arrangement, and but for magnetic metals and some other magnets set the film's thinning and inner displacements and each slab's far face, which DFT holds as they are. r²SCAN+rVV10 in our DFT code (PAW, 480 eV, dipole correction) relaxed up to 6 Å on each side of the interface, and the same atoms of each slab alone, for up to three pairs of endings. The values are those of the pair with the highest work of separation less the cost of its two cuts, which is the potential's less what the bare slabs gain in DFT. Band edges are those of the unstrained bulk crystals in HSE06, plus any spin–orbit shift, lined up by the atoms' potentials in each slab's middle, and followed to the interface along any field there. The spin–orbit shifts of KBiS₂ are HSE06's own, on that build. They're how far the whole zone's edges move, against the mean potential, when the coupling is turned on. The spin–orbit shifts of Cu₂MgSiS₄ are from r²SCAN in VASP.", "check_against_measurements": {"summary": "The valence offsets were compared with published measurements on 103 pairs, whatever face was measured, and the conduction offsets on 40, many of them derived from measured gaps. They were 0.91 and 0.93 eV off (root mean square). Half of the valence offsets were within 0.38 eV, but 19 missed by over 1 eV, and the worst by 3.9 eV. Sorted afterwards, those with a face that is said to be made neutral by a partly filled plane, or with a warning of a field, did no better than predicting no change, and those with a gap of over 6 eV were about 1.2 eV off. The work and the dipole are unchecked. About a fifth of the library was added after this comparison: most of its magnets, ordered alloys and semimetals, every crystal of over 24 atoms, and those with Pr, Nd or a noble gas.", "properties": {"valence offset": {"bar": "missed, with a mean error in a change of 0.92 eV, against a bar of 0.35 and 1.76 for predicting no change", "least_change_taken_as_resolved": "0.95 eV"}, "conduction offset": {"bar": "missed, with a mean error in a change of 0.70 eV, against a bar of 0.35 and 1.42 for predicting no change", "least_change_taken_as_resolved": "0.95 eV"}}}, "known_limit": "Our DFT code often warns that a k-mesh, which is shifted off Γ, lacks the crystal's symmetry. For 107 bulk crystals with that warning, the HSE06 gaps were within 0.1 eV of VASP's. Its effect on the slabs is untested.", "warnings": ["Nothing tests how far the two crystals would react in time, or whether this interface could be grown. Other faces, endings or oxygen contents can give very different values."], "caution": "Some of these results are doubtful; see the notes after them.", "substrate": {"formula": "KBiS2", "space_group": "R-3m", "lattice_lengths_A": [4.108, 4.108, 22.064], "face": "(10-11)", "cells_in_the_ending": 2, "outer_planes_before_relaxing": "Bi, S₂ at 0.9 Å, K₂ at 1.8 Å, S₂ at 2.6 Å", "on_the_relaxed_bare_face": "each element's outermost atom lies at a depth of 0.0 Å for Bi, 0.6 Å for S and 1.2 Å for K", "hse06_gap_eV": 1.55, "r2scan_rvv10_gap_without_spin_orbit_coupling_eV": 1.78, "spin_orbit_coupling_included": true, "bare_ionisation_energy_eV": 4.98, "bare_electron_affinity_eV": 3.43}, "film": {"formula": "Cu2MgSiS4", "space_group": "Pmn2_1", "lattice_lengths_A": [7.507, 6.385, 6.154], "face": "(110)", "cells_in_the_ending": 1, "outer_planes_before_relaxing": "MgS, CuS at 0.4 Å, CuS at 1.2 Å, SiS at 1.7 Å", "on_the_relaxed_bare_face": "each element's outermost atom lies at a depth of 0.0 Å for S, 0.8 Å for Mg, 0.9 Å for Cu and 1.6 Å for Si", "note": "The lattice lengths are the unstrained crystal's, and the bare levels the strained film's.", "hse06_gap_eV": 3.11, "r2scan_rvv10_gap_without_spin_orbit_coupling_eV": 2.24, "spin_orbit_coupling_included": true, "bare_ionisation_energy_eV": 5.85, "bare_electron_affinity_eV": 2.74}, "fit": "2 cells of Cu₂MgSiS₄(110) on 4 of KBiS₂(10-11), with [1-10] along [2-31-1], in 122.4 Å² and 224 atoms; the film is strained by +4.6% and −3.5% in the plane and −0.2% along its normal", "values": {"valence_offset_eV": -0.4, "conduction_offset_eV": 1.16, "work_of_separation_J_per_m2": 0.39, "shortest_distance_across_A": 2.23, "interface_dipole_eV": 0.47, "alignment": "straddling (type I), with the lower conduction edge in KBiS₂ and the higher valence edge in KBiS₂"}, "standard_errors": {}, "definitions": {"valence_offset_eV": "The film's valence edge less the substrate's.", "conduction_offset_eV": "The film's conduction edge less the substrate's.", "work_of_separation_J_per_m2": "The energy to part the interface into two relaxed slabs, with the film still strained.", "shortest_distance_across_A": "The shortest distance between an atom of the substrate and one of the film.", "interface_dipole_eV": "How far joining raises the film's levels against the substrate's, from where a common vacuum level puts them."}, "search": ["the learned potential PET-MAD, with D3's dispersion, relaxed 32 placings, and has a work of separation of 0.45 J/m² for this one", "KBiS₂(10-11) is made neutral by a partly filled outer plane, and ends, before relaxing and in 2 cells of its face, in Bi, S₂ at 0.9 Å, K₂ at 1.8 Å, S₂ at 2.6 Å", "Cu₂MgSiS₄ ends, before relaxing and in one cell of its face, in MgS, CuS at 0.4 Å, CuS at 1.2 Å, SiS at 1.7 Å"], "other_endings": [], "bonding": "shortest distance across 2.23 Å (Cu–S, the film's atom first); contacts within 1.17 times their covalent radii and 0.7 Å of both atoms' shortest: Cu–S 0.8 per nm² at 2.23 Å, Mg–S 0.8 per nm² at 2.41 Å, S–K 3.3 per nm² at 3.33–3.59 Å", "structure": {"cell_A": [[-6.162, -7.45, 0.0], [10.27, -7.45, 0.0], [0.0, 0.0, 53.76]], "symbols": "Bi S S K K S S Bi Bi S S K K S S Bi Bi S S K K S S Bi Bi S S K K S S Bi Bi S S K K S S Bi Bi S S K K S S Bi Bi S S K K S S Bi Bi S S K K S S Bi Bi S S K K S S Bi Bi S S K K S S Bi Bi S S K K S S Bi Bi S S K K S S Bi Mg S Cu S Cu S Si S S Si S Cu S Cu S Mg Mg S Cu S Cu S Si S S Si S Cu S Cu S Mg Mg S Cu S Cu S Si S S Si S Cu S Cu S Mg Mg S Cu S Cu S Si S S Si S Cu S Cu S Mg Mg S Cu S Cu S Si S S Si S Cu S Cu S Mg Mg S Cu S Cu S Si S S Si S Cu S Cu S Mg Mg S Cu S Cu S Si S S Si S Cu S Cu S Mg Mg S Cu S Cu S Si S S Si S Cu S Cu S Mg", "substrate_atoms": 96, "positions_from_the_learned_potential_A": [[4.07, -13.94, 6.52], [-4.2, -5.13, 7.14], [0.09, -5.03, 7.19], [-2.13, -2.89, 7.76], [4.19, -10.26, 8.01], [-0.04, -0.59, 8.61], [6.19, -8.04, 8.91], [-4.0, -6.31, 9.71], [-0.09, -6.29, 9.73], [-2.07, -4.53, 10.56], [4.11, -11.99, 10.7], [0.0, -2.27, 11.45], [6.16, -9.73, 11.52], [4.11, -7.45, 12.33], [8.22, -7.45, 12.33], [-2.05, -5.71, 13.25], [4.11, -13.16, 13.25], [-0.0, -3.96, 14.17], [6.16, -11.41, 14.17], [4.11, -9.15, 15.01], [8.22, -9.15, 15.01], [-2.05, -6.88, 15.84], [4.11, -14.33, 15.84], [-0.0, -5.14, 16.76], [-4.11, -5.14, 16.76], [4.11, -10.85, 17.68], [-2.05, -3.4, 17.68], [6.16, -8.58, 18.52], [-0.0, -1.13, 18.52], [-0.0, -6.32, 19.35], [-4.11, -6.32, 19.35], [4.11, -12.02, 20.27], [-2.05, -4.57, 20.27], [6.16, -10.28, 21.19], [-0.0, -2.83, 21.19], [8.24, -7.97, 22.12], [4.11, -8.05, 22.16], [4.14, -13.18, 22.76], [-2.03, -5.75, 22.91], [6.23, -11.5, 23.74], [-0.14, -3.9, 23.76], [8.17, -9.74, 24.64], [4.12, -9.86, 25.0], [1.99, -7.56, 25.6], [-1.9, -7.62, 25.8], [-4.28, -5.68, 26.17], [0.04, -5.1, 26.38], [4.02, -11.64, 26.91], [2.01, -6.49, 6.52], [4.02, -5.13, 7.14], [2.15, -12.48, 7.19], [-0.07, -10.34, 7.76], [2.13, -2.81, 8.01], [2.02, -8.04, 8.61], [-2.03, -8.04, 8.91], [4.21, -6.31, 9.71], [8.12, -6.29, 9.73], [6.15, -4.53, 10.56], [2.06, -4.54, 10.7], [2.06, -9.72, 11.45], [-2.06, -9.73, 11.52], [-4.11, -7.45, 12.33], [-0.0, -7.45, 12.33], [6.16, -5.71, 13.25], [2.05, -5.71, 13.25], [2.05, -11.41, 14.17], [4.11, -3.96, 14.17], [2.05, -1.7, 15.01], [-0.0, -9.15, 15.01], [6.16, -6.88, 15.84], [2.05, -6.88, 15.84], [2.05, -12.59, 16.76], [4.11, -5.14, 16.76], [2.05, -3.4, 17.68], [-0.0, -10.85, 17.68], [-2.05, -8.58, 18.52], [2.05, -8.58, 18.52], [8.22, -6.32, 19.35], [4.11, -6.32, 19.35], [2.05, -4.57, 20.27], [6.16, -4.57, 20.27], [-2.05, -10.28, 21.19], [2.05, -10.28, 21.19], [0.02, -8.02, 22.03], [-4.12, -8.03, 22.18], [2.05, -5.76, 22.81], [6.14, -5.77, 22.88], [4.19, -4.04, 23.76], [1.92, -11.51, 23.77], [0.02, -9.77, 24.62], [2.08, -2.31, 24.93], [-0.2, -0.72, 26.62], [6.17, -7.79, 26.5], [4.12, -5.37, 26.16], [2.1, -13.01, 26.14], [2.29, -3.9, 27.01], [-1.88, -2.7, 46.5], [4.92, -7.98, 47.24], [6.75, -7.06, 46.33], [8.83, -7.81, 46.72], [1.09, -9.24, 45.41], [2.77, -10.44, 46.17], [4.53, -9.39, 45.69], [6.24, -10.72, 45.61], [6.5, -5.32, 44.93], [9.84, -7.85, 44.84], [4.24, -13.3, 44.43], [2.41, -11.78, 44.39], [4.33, -8.38, 43.77], [2.51, -6.95, 43.75], [8.49, -8.56, 43.3], [6.43, -7.14, 43.29], [5.4, -13.28, 42.27], [2.27, -10.98, 42.28], [4.24, -9.85, 41.95], [6.22, -11.01, 41.91], [4.38, -4.72, 41.25], [6.27, -6.01, 41.11], [1.96, -12.42, 40.74], [3.67, -13.72, 40.63], [3.91, -8.49, 40.12], [7.26, -11.01, 40.03], [7.85, -9.0, 39.69], [5.99, -7.63, 39.51], [1.73, -11.45, 38.85], [-0.04, -9.98, 38.81], [5.93, -11.62, 38.47], [3.85, -10.25, 38.44], [8.95, -8.95, 37.48], [5.84, -6.66, 37.43], [1.65, -12.98, 37.1], [3.63, -14.14, 37.06], [1.79, -7.84, 36.39], [3.68, -9.14, 36.25], [5.54, -8.1, 35.89], [7.25, -9.4, 35.78], [1.33, -11.62, 35.26], [4.67, -14.14, 35.18], [5.27, -12.12, 34.84], [3.41, -10.76, 34.66], [5.3, -7.13, 34.0], [3.53, -5.66, 33.95], [9.54, -7.29, 33.57], [7.46, -6.0, 33.71], [6.35, -12.13, 32.61], [3.28, -9.77, 32.63], [5.29, -8.57, 32.2], [7.24, -9.86, 32.13], [-0.89, -11.07, 31.61], [1.02, -12.32, 31.56], [2.8, -11.26, 31.16], [4.62, -12.37, 30.82], [4.95, -7.42, 30.19], [8.34, -9.76, 30.24], [8.97, -7.79, 29.86], [7.07, -6.77, 30.39], [2.56, -10.24, 29.33], [1.16, -8.57, 29.68], [7.06, -10.33, 28.61], [5.0, -9.91, 29.87], [3.25, -6.42, 46.5], [-0.21, -4.26, 47.24], [1.62, -3.34, 46.33], [3.69, -4.08, 46.72], [-4.05, -5.51, 45.41], [-2.36, -6.72, 46.17], [-0.61, -5.66, 45.69], [1.11, -7.0, 45.61], [1.36, -1.6, 44.93], [4.7, -4.12, 44.84], [-0.9, -9.57, 44.43], [-2.73, -8.06, 44.39], [-0.81, -4.66, 43.77], [-2.63, -3.22, 43.75], [3.35, -4.83, 43.3], [1.29, -3.42, 43.29], [0.26, -9.56, 42.27], [-2.86, -7.25, 42.28], [-0.9, -6.12, 41.95], [1.08, -7.29, 41.91], [-0.76, -0.99, 41.25], [1.14, -2.28, 41.11], [-3.17, -8.7, 40.74], [-1.46, -9.99, 40.63], [-1.22, -4.76, 40.12], [2.12, -7.29, 40.03], [2.72, -5.27, 39.69], [0.86, -3.91, 39.51], [-3.41, -7.73, 38.85], [-5.18, -6.26, 38.81], [0.79, -7.9, 38.47], [-1.28, -6.52, 38.44], [3.81, -5.23, 37.48], [0.7, -2.93, 37.43], [-3.49, -9.25, 37.1], [-1.51, -10.41, 37.06], [-3.34, -4.12, 36.39], [-1.45, -5.41, 36.25], [0.4, -4.37, 35.89], [2.12, -5.67, 35.78], [-3.81, -7.89, 35.26], [-0.46, -10.42, 35.18], [0.13, -8.4, 34.84], [-1.73, -7.03, 34.66], [0.17, -3.41, 34.0], [-1.6, -1.94, 33.95], [4.33, -3.57, 33.66], [2.28, -2.19, 33.61], [1.24, -8.36, 32.68], [-1.84, -6.04, 32.54], [0.16, -4.88, 32.2], [2.12, -6.13, 32.21], [4.33, -14.61, 31.48], [-4.05, -8.47, 31.44], [-2.17, -7.51, 31.02], [-0.52, -8.88, 31.04], [-0.19, -3.63, 30.27], [3.19, -6.12, 30.33], [3.81, -4.15, 29.96], [1.96, -3.01, 30.42], [-2.33, -6.86, 29.0], [-3.29, -5.04, 28.09], [1.86, -6.68, 28.77], [-0.32, -5.52, 28.74]], "relaxed_positions_A": [[4.07, -13.94, 6.52], [-4.2, -5.13, 7.14], [0.09, -5.03, 7.19], [-2.13, -2.89, 7.76], [4.19, -10.26, 8.01], [-0.04, -0.59, 8.61], [6.19, -8.04, 8.91], [-4.0, -6.31, 9.71], [-0.09, -6.29, 9.73], [-2.07, -4.53, 10.56], [4.11, -11.99, 10.7], [0.0, -2.27, 11.45], [6.16, -9.73, 11.52], [4.11, -7.45, 12.33], [8.22, -7.45, 12.33], [-2.05, -5.71, 13.25], [4.11, -13.16, 13.25], [0.0, -3.96, 14.17], [6.16, -11.41, 14.17], [4.11, -9.15, 15.01], [8.22, -9.15, 15.01], [-2.05, -6.88, 15.84], [4.11, -14.33, 15.84], [0.0, -5.14, 16.76], [-4.11, -5.14, 16.76], [4.11, -10.85, 17.68], [-2.05, -3.4, 17.68], [6.16, -8.58, 18.52], [0.0, -1.13, 18.52], [0.0, -6.32, 19.35], [-4.11, -6.32, 19.35], [4.11, -12.02, 20.27], [-2.05, -4.57, 20.27], [6.16, -10.28, 21.19], [0.0, -2.83, 21.19], [8.24, -7.97, 22.1], [4.1, -8.03, 22.13], [4.14, -13.18, 22.77], [-2.02, -5.76, 22.92], [6.24, -11.48, 23.71], [-0.13, -3.91, 23.71], [8.18, -9.74, 24.6], [4.12, -9.83, 24.94], [1.98, -7.54, 25.57], [-1.91, -7.6, 25.73], [-4.27, -5.67, 26.19], [0.02, -5.11, 26.39], [4.05, -11.58, 26.88], [2.01, -6.49, 6.52], [4.02, -5.13, 7.14], [2.15, -12.48, 7.19], [-0.07, -10.34, 7.76], [2.13, -2.81, 8.01], [2.02, -8.04, 8.61], [-2.03, -8.04, 8.91], [4.21, -6.31, 9.71], [8.12, -6.29, 9.73], [6.15, -4.53, 10.56], [2.06, -4.54, 10.7], [2.06, -9.72, 11.45], [-2.06, -9.73, 11.52], [-4.11, -7.45, 12.33], [0.0, -7.45, 12.33], [6.16, -5.71, 13.25], [2.05, -5.71, 13.25], [2.05, -11.41, 14.17], [4.11, -3.96, 14.17], [2.05, -1.7, 15.01], [0.0, -9.15, 15.01], [6.16, -6.88, 15.84], [2.05, -6.88, 15.84], [2.05, -12.59, 16.76], [4.11, -5.14, 16.76], [2.05, -3.4, 17.68], [0.0, -10.85, 17.68], [-2.05, -8.58, 18.52], [2.05, -8.58, 18.52], [8.22, -6.32, 19.35], [4.11, -6.32, 19.35], [2.05, -4.57, 20.27], [6.16, -4.57, 20.27], [-2.05, -10.28, 21.19], [2.05, -10.28, 21.19], [0.02, -8.02, 22.01], [-4.12, -8.01, 22.15], [2.04, -5.75, 22.82], [6.14, -5.78, 22.91], [4.2, -4.03, 23.74], [1.92, -11.5, 23.75], [0.02, -9.76, 24.6], [2.08, -2.3, 24.92], [-0.2, -0.65, 26.5], [6.19, -7.75, 26.28], [4.1, -5.36, 26.17], [2.1, -12.94, 26.17], [2.27, -3.88, 26.98], [-1.88, -2.7, 46.54], [4.92, -7.98, 47.28], [6.75, -7.06, 46.37], [8.83, -7.81, 46.76], [1.09, -9.24, 45.46], [2.77, -10.44, 46.21], [4.53, -9.38, 45.73], [6.24, -10.72, 45.65], [6.5, -5.32, 44.98], [9.84, -7.85, 44.88], [4.24, -13.29, 44.47], [2.41, -11.78, 44.43], [4.33, -8.38, 43.81], [2.51, -6.95, 43.79], [8.49, -8.56, 43.35], [6.43, -7.14, 43.33], [5.4, -13.28, 42.32], [2.27, -10.98, 42.32], [4.24, -9.85, 41.99], [6.22, -11.01, 41.95], [4.38, -4.71, 41.29], [6.27, -6.01, 41.15], [1.96, -12.42, 40.78], [3.68, -13.72, 40.68], [3.91, -8.49, 40.16], [7.26, -11.01, 40.07], [7.85, -9.0, 39.73], [5.99, -7.63, 39.55], [1.73, -11.45, 38.89], [-0.04, -9.98, 38.85], [5.93, -11.62, 38.51], [3.85, -10.25, 38.48], [8.95, -8.95, 37.52], [5.84, -6.66, 37.47], [1.65, -12.98, 37.14], [3.63, -14.14, 37.1], [1.79, -7.84, 36.43], [3.69, -9.13, 36.3], [5.54, -8.1, 35.93], [7.25, -9.4, 35.82], [1.33, -11.62, 35.3], [4.67, -14.14, 35.22], [5.27, -12.12, 34.88], [3.41, -10.76, 34.7], [5.3, -7.13, 34.04], [3.53, -5.66, 33.99], [9.55, -7.29, 33.61], [7.46, -6.0, 33.74], [6.34, -12.13, 32.63], [3.29, -9.78, 32.66], [5.32, -8.57, 32.23], [7.24, -9.87, 32.17], [-0.87, -11.06, 31.63], [1.02, -12.32, 31.59], [2.81, -11.26, 31.18], [4.63, -12.37, 30.84], [4.94, -7.42, 30.25], [8.34, -9.76, 30.27], [8.97, -7.79, 29.9], [7.06, -6.76, 30.4], [2.57, -10.23, 29.36], [1.15, -8.57, 29.68], [7.06, -10.31, 28.63], [4.99, -9.89, 29.86], [3.26, -6.42, 46.54], [-0.21, -4.26, 47.28], [1.62, -3.34, 46.37], [3.7, -4.08, 46.76], [-4.05, -5.51, 45.46], [-2.36, -6.72, 46.21], [-0.61, -5.66, 45.73], [1.11, -7.0, 45.65], [1.37, -1.6, 44.98], [4.7, -4.12, 44.88], [-0.9, -9.57, 44.47], [-2.73, -8.06, 44.43], [-0.81, -4.65, 43.81], [-2.62, -3.22, 43.79], [3.36, -4.83, 43.35], [1.3, -3.42, 43.33], [0.26, -9.55, 42.32], [-2.86, -7.25, 42.32], [-0.9, -6.12, 41.99], [1.08, -7.29, 41.95], [-0.75, -0.99, 41.29], [1.14, -2.28, 41.15], [-3.17, -8.69, 40.78], [-1.46, -9.99, 40.68], [-1.22, -4.76, 40.16], [2.13, -7.29, 40.07], [2.72, -5.27, 39.73], [0.86, -3.9, 39.55], [-3.41, -7.73, 38.89], [-5.18, -6.26, 38.85], [0.79, -7.9, 38.51], [-1.28, -6.52, 38.48], [3.81, -5.22, 37.52], [0.71, -2.93, 37.47], [-3.48, -9.25, 37.14], [-1.51, -10.41, 37.1], [-3.34, -4.12, 36.43], [-1.45, -5.41, 36.3], [0.4, -4.37, 35.93], [2.12, -5.67, 35.82], [-3.81, -7.89, 35.3], [-0.46, -10.42, 35.22], [0.13, -8.4, 34.88], [-1.73, -7.03, 34.7], [0.17, -3.41, 34.04], [-1.6, -1.94, 33.99], [4.34, -3.56, 33.7], [2.28, -2.19, 33.63], [1.25, -8.37, 32.71], [-1.85, -6.04, 32.58], [0.19, -4.88, 32.22], [2.12, -6.14, 32.25], [4.35, -14.61, 31.49], [-4.04, -8.47, 31.47], [-2.16, -7.5, 31.04], [-0.51, -8.87, 31.07], [-0.2, -3.63, 30.31], [3.18, -6.11, 30.36], [3.81, -4.14, 30.0], [1.95, -3.02, 30.47], [-2.33, -6.83, 29.03], [-3.3, -5.02, 28.1], [1.86, -6.68, 28.79], [-0.31, -5.51, 28.74]], "largest_force_eV_per_A": 0.04}, "notes_on_the_results": {"warnings": ["KBiS₂'s bare levels, and so the dipole, are those of its partly filled plane, and may be far from a real surface's. So may the line-up, where the crystals hardly bond.", "The joined cell has rearranged, moving an atom of Mg in Cu₂MgSiS₄ by 1.4 Å, and another search could end elsewhere.", "The comparison with measurements had no search of the whole zone, and took every spin–orbit shift from r²SCAN, so it doesn't test how the edges of KBiS₂ are found here."]}, "run_times": ["structure search with the learned potential PET-MAD and D3 (224 atoms): 628 s on 16 vCPUs (AMD EPYC).", "r²SCAN+rVV10 potentials and edges of a bulk crystal in our DFT code, 2 runs (4 to 16 atoms): 5 to 19 s each on 16 vCPUs (AMD EPYC, Intel Xeon).", "HSE06 band edges of a bulk crystal in our DFT code, 2 runs (4 to 16 atoms): 7 to 22 s each on 16 vCPUs (AMD EPYC, Intel Xeon).", "r²SCAN+rVV10 relaxation of a slab in our DFT code, 3 runs (96 to 224 atoms): 85 to 679 s each on 16 vCPUs (AMD EPYC).", "r²SCAN+rVV10 single point of a slab in our DFT code, 3 runs (96 to 224 atoms): 46 to 331 s each on 16 vCPUs (AMD EPYC).", "HSE06 band edges of KBiS₂, at listed points and over the zone, in our DFT code (4 atoms): 15 s on 16 vCPUs (AMD EPYC).", "HSE06 band edges of KBiS₂ over the zone, without and with spin–orbit coupling, each started from r²SCAN, in our DFT code (4 atoms): 42 s on 16 vCPUs (Intel Xeon).", "HSE06 band edges of Cu₂MgSiS₄, at listed points and over the zone, in our DFT code (16 atoms): 19 s on 16 vCPUs (AMD EPYC)."]}